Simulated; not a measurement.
{"formula": "BaCaAs", "space_group": "I4/mmm", "property": "plasma frequency and Fermi velocity", "method": {"name": "r²SCAN+rVV10", "program": "The DFT code and BoltzTraP2 26.3.1", "known_error": "In our tests on 28 metals, its plasma frequencies missed the measured ones by 13% in the median and were mostly too high, most of all in the magnets Fe and FeSn, at 1.7 and 2.6 times the measured."}, "notes": ["BoltzTraP2 interpolated the bands from 264 irreducible k-points. The sums over the Fermi surface are at 300 K, without spin–orbit coupling. The plasma frequency is Drude's, unscreened. All electrons are taken to have one mean free path λ, which isn't calculated. Correlations that make electrons heavier are left out."], "caution": "Some of these results are doubtful; see the notes after them.", "values": {"plasma_frequency_eV": 1.48, "rms_fermi_velocity_1e5_m_per_s": 3.46, "resistivity_times_mean_free_path_1e-16_ohm_m2": 80.9, "lowest_plasma_frequency_eV": 0.27, "highest_plasma_frequency_eV": 1.8, "resistivity_times_mean_free_path_along_best_axis_1e-16_ohm_m2": 54.7, "resistivity_times_mean_free_path_along_worst_axis_1e-16_ohm_m2": null}, "structure": {"cell": {"a": 4.742, "c": 17.099}, "sites": [["Ba", "4e", 0, 0, 0.1775], ["Ca", "4c", 0, 0.5, 0], ["As", "4e", 0, 0, 0.3772]], "relaxed_in": "r²SCAN+rVV10", "starting_structure": "a guess, made by putting other elements into another crystal's structure, and relaxing or resizing it with learned potentials"}, "ground_state": {"method": "r²SCAN+rVV10", "program": "dft", "energy_above_hull_meV_per_atom": 2, "magnetic_order": "none"}, "notes_on_the_results": {"notes": ["The plasma frequency is 1.80 eV in the ab plane and 0.27 along c, with a root mean square of 1.48. On their own k-mesh, these sums have 0.22 states per eV and atom at the Fermi level.", "The resistivity times λ is 54.7 × 10⁻¹⁶ Ω m² in the ab plane and 1900 along c, with a harmonic mean of 80.9. A product of over 999 isn't given as a value, since it is only rough, and the k-mesh's noise can make it far too low.", "In this method it has few carriers, whose number rests on a slight overlap of the bands, so these figures are only rough."]}, "run_times": {"this_property": ["r²SCAN+rVV10 single point with band energies (6 atoms, 243 k-points, bands at 46 k-points): 12 s on 4 vCPUs (AMD EPYC).", "r²SCAN+rVV10 single point with band energies, 4 runs (6 atoms, 243 k-points): from 9 s (bands at 108 k-points) to 14 s (bands at 320 k-points) on 16 vCPUs (AMD EPYC), summing to 43 s.", "BoltzTraP2, band interpolation and Boltzmann transport, 3 runs (6 atoms, 3 bands): from 2 s (46 irreducible k-points) to 2 s (264 irreducible k-points) on 4 vCPUs (AMD EPYC), summing to 6 s.", "Together these used 13 vCPU-minutes."]}}